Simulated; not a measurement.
{"material": "F-43m AlAs(110) on Pnma SrHfO₃(001)", "family": "junctions of semiconductors and insulators", "design": {"substrate": "SrHfO3", "film": "AlAs", "fit": 1}, "method": "One abrupt interface between two stoichiometric slabs in vacuum, at 0 K, with the film strained to the substrate. Indices are on the axes of each space group's standard setting. Each crystal was relaxed beforehand in r²SCAN+rVV10 in VASP. The learned potential PET-MAD ranked its faces and endings, and with D3 chose the arrangement, and but for magnetic metals and some other magnets set the film's thinning and inner displacements and each slab's far face, which DFT holds as they are. r²SCAN+rVV10 in our DFT code (PAW, 480 eV, dipole correction) relaxed up to 6 Å on each side of the interface, and the same atoms of each slab alone, for up to three pairs of endings. The values are those of the pair with the highest work of separation less the cost of its two cuts, which is the potential's less what the bare slabs gain in DFT. Band edges are those of the unstrained bulk crystals in HSE06, plus any spin–orbit shift from r²SCAN in VASP, lined up by the atoms' potentials in each slab's middle, and followed to the interface along any field there.", "check_against_measurements": {"summary": "The valence offsets were compared with published measurements on 103 pairs, whatever face was measured, and the conduction offsets on 40, many of them derived from measured gaps. They were 0.91 and 0.93 eV off (root mean square). Half of the valence offsets were within 0.38 eV, but 19 missed by over 1 eV, and the worst by 3.9 eV. Sorted afterwards, those with a face that is said to be made neutral by a partly filled plane, or with a warning of a field, did no better than predicting no change, and those with a gap of over 6 eV were about 1.2 eV off. The work and the dipole are unchecked. About a fifth of the library was added after this comparison: most of its magnets, ordered alloys and semimetals, every crystal of over 24 atoms, and those with Pr, Nd or a noble gas.", "properties": {"valence offset": {"bar": "missed, with a mean error in a change of 0.92 eV, against a bar of 0.35 and 1.76 for predicting no change", "least_change_taken_as_resolved": "0.95 eV"}, "conduction offset": {"bar": "missed, with a mean error in a change of 0.70 eV, against a bar of 0.35 and 1.42 for predicting no change", "least_change_taken_as_resolved": "0.95 eV"}}}, "known_limit": "Our DFT code often warns that a k-mesh, which is shifted off Γ, lacks the crystal's symmetry. For 107 bulk crystals with that warning, the HSE06 gaps were within 0.1 eV of VASP's. Its effect on the slabs is untested.", "warnings": ["Nothing tests how far the two crystals would react in time, or whether this interface could be grown. Other faces, endings or oxygen contents can give very different values."], "substrate": {"formula": "SrHfO3", "space_group": "Pnma", "lattice_lengths_A": [5.779, 8.146, 5.761], "face": "(001)", "cells_in_the_ending": 1, "outer_planes_before_relaxing": "O₂, O at 0.9 Å, Sr₂Hf₂ at 1.3 Å, O at 1.7 Å", "on_the_relaxed_bare_face": "each element's outermost atom lies at a depth of 0.0 Å for O, 0.7 Å for Sr and 1.0 Å for Hf", "hse06_gap_eV": 5.74, "r2scan_rvv10_gap_without_spin_orbit_coupling_eV": 4.77, "spin_orbit_coupling_included": true, "bare_ionisation_energy_eV": 7.16, "bare_electron_affinity_eV": 1.42}, "film": {"formula": "AlAs", "space_group": "F-43m", "lattice_lengths_A": [5.667, 5.667, 5.667], "face": "(110)", "cells_in_the_ending": 1, "outer_planes_before_relaxing": "AlAs, AlAs at 2.0 Å", "on_the_relaxed_bare_face": "each element's outermost atom lies at a depth of 0.0 Å for As and 0.7 Å for Al", "note": "The lattice lengths are the unstrained crystal's, and the bare levels the strained film's.", "hse06_gap_eV": 1.98, "r2scan_rvv10_gap_without_spin_orbit_coupling_eV": 1.76, "spin_orbit_coupling_included": true, "bare_ionisation_energy_eV": 5.82, "bare_electron_affinity_eV": 3.84}, "fit": "2 cells of AlAs(110) on 1 of SrHfO₃(001), with [001] along [100], in 47.1 Å² and 106 atoms; the film is strained by +2.0% and +1.6% in the plane and −1.0% along its normal", "values": {"valence_offset_eV": 3.42, "conduction_offset_eV": -0.34, "work_of_separation_J_per_m2": 1.87, "shortest_distance_across_A": 1.78, "interface_dipole_eV": 2.08, "alignment": "straddling (type I), with the lower conduction edge in AlAs and the higher valence edge in AlAs"}, "standard_errors": {}, "definitions": {"valence_offset_eV": "The film's valence edge less the substrate's.", "conduction_offset_eV": "The film's conduction edge less the substrate's.", "work_of_separation_J_per_m2": "The energy to part the interface into two relaxed slabs, with the film still strained.", "shortest_distance_across_A": "The shortest distance between an atom of the substrate and one of the film.", "interface_dipole_eV": "How far joining raises the film's levels against the substrate's, from where a common vacuum level puts them."}, "search": ["the learned potential PET-MAD, with D3's dispersion, relaxed 32 placings of 2 pairs of endings, and has a work of separation of 1.85 J/m² for this one", "SrHfO₃ ends, before relaxing and in one cell of its face, in O₂, O at 0.9 Å, Sr₂Hf₂ at 1.3 Å, O at 1.7 Å", "AlAs ends, before relaxing and in one cell of its face, in AlAs, AlAs at 2.0 Å"], "other_endings": ["in the same DFT with SrHfO₃ ending in O, O at 0.4 Å, O at 1.2 Å, Sr₂Hf₂ at 1.6 Å (the cut goes through a plane of O₂, and leaves it partly filled, with O), which ranks 0.62 J/m² behind: valence offset +3.30 eV, conduction offset −0.47 eV, dipole +1.70 eV and work of separation 1.37 J/m², with a bare ionisation energy of 7.42 eV for SrHfO₃ and Al–O nearest across (its joined cell's furthest atom, of O, moved 0.74 Å)"], "bonding": "shortest distance across 1.78 Å (Al–O, the film's atom first); contacts within 1.17 times their covalent radii and 0.7 Å of both atoms' shortest: Al–O 4.2 per nm² at 1.78 Å, As–Sr 4.2 per nm² at 3.00–3.01 Å", "structure": {"cell_A": [[5.779, 0.0, 0.0], [0.0, 8.146, 0.0], [0.0, 0.0, 50.4]], "symbols": "O O O Sr Hf Hf Sr O O O O O O Sr Hf Hf Sr O O O O O O Sr Hf Hf Sr O O O O O O Sr Hf Hf Sr O O O O O O Sr Hf Hf Sr O O O O O O Sr Hf Hf Sr O O O O O O Sr Hf Hf Sr O O O Al As Al As Al As Al As Al As Al As Al As Al As Al As Al As Al As Al As Al As Al As Al As Al As Al As Al As", "substrate_atoms": 70, "positions_from_the_learned_potential_A": [[1.9, 4.03, 6.78], [1.9, 0.05, 6.78], [5.58, 6.11, 7.31], [3.04, 2.04, 7.64], [0.24, 8.1, 7.74], [0.23, 4.12, 7.74], [3.02, 6.11, 7.49], [5.6, 2.04, 7.73], [4.12, 4.26, 8.9], [4.12, 7.96, 8.9], [1.13, 4.31, 9.47], [1.13, 7.91, 9.47], [2.74, 2.04, 10.17], [5.61, 6.11, 10.59], [2.92, 0.01, 10.54], [2.92, 4.07, 10.54], [0.15, 2.04, 10.6], [2.98, 6.11, 10.93], [4.52, 3.78, 11.83], [4.52, 0.29, 11.83], [1.63, 3.78, 12.2], [1.63, 0.29, 12.2], [0.08, 6.11, 13.06], [3.03, 2.04, 13.42], [0.0, 0.0, 13.45], [0.0, 4.07, 13.45], [2.75, 6.11, 13.48], [5.7, 2.04, 13.85], [4.15, 4.36, 14.71], [4.15, 7.85, 14.71], [1.26, 4.36, 15.08], [1.26, 7.85, 15.08], [2.81, 2.04, 15.94], [5.64, 6.11, 16.31], [2.89, 0.0, 16.34], [2.89, 4.07, 16.34], [0.14, 2.04, 16.37], [2.97, 6.11, 16.73], [4.52, 3.78, 17.59], [4.52, 0.29, 17.59], [1.63, 3.78, 17.96], [1.63, 0.29, 17.96], [0.08, 6.11, 18.82], [3.03, 2.04, 19.19], [0.0, 0.0, 19.22], [0.0, 4.07, 19.22], [2.75, 6.11, 19.25], [5.7, 2.04, 19.61], [4.15, 4.36, 20.47], [4.15, 7.85, 20.47], [1.26, 4.3, 20.87], [1.26, 7.92, 20.87], [2.86, 2.04, 21.87], [5.66, 6.11, 22.07], [2.9, 8.12, 22.1], [2.9, 4.1, 22.1], [0.11, 2.04, 22.14], [2.94, 6.11, 22.36], [4.64, 3.98, 23.28], [4.64, 0.09, 23.28], [1.79, 3.96, 23.87], [1.79, 0.1, 23.87], [5.74, 6.11, 24.58], [3.11, 2.03, 24.86], [0.0, 0.01, 24.94], [0.0, 4.07, 24.94], [3.05, 6.1, 24.86], [5.69, 2.04, 24.75], [4.14, 4.1, 26.12], [4.14, 8.09, 26.12], [2.88, 8.11, 42.95], [1.73, 2.0, 43.62], [0.42, 2.0, 41.54], [4.78, 8.11, 41.44], [3.28, 8.12, 39.45], [1.85, 2.01, 39.48], [0.41, 2.0, 37.49], [4.76, 8.11, 37.48], [3.3, 8.11, 35.5], [1.87, 2.0, 35.5], [0.41, 2.0, 33.52], [4.76, 8.11, 33.52], [3.29, 8.12, 31.53], [1.87, 2.0, 31.54], [0.42, 2.0, 29.55], [4.78, 8.11, 29.58], [3.25, 8.1, 27.67], [1.8, 2.0, 27.56], [2.88, 4.04, 42.95], [1.73, 6.07, 43.62], [0.42, 6.07, 41.54], [4.78, 4.04, 41.44], [3.28, 4.04, 39.45], [1.85, 6.08, 39.48], [0.41, 6.08, 37.49], [4.76, 4.04, 37.48], [3.3, 4.04, 35.5], [1.87, 6.08, 35.5], [0.41, 6.08, 33.52], [4.76, 4.04, 33.52], [3.29, 4.04, 31.53], [1.88, 6.08, 31.54], [0.4, 6.07, 29.56], [4.78, 4.04, 29.58], [3.25, 4.06, 27.67], [1.74, 6.07, 27.55]], "relaxed_positions_A": [[1.9, 4.03, 6.78], [1.9, 0.05, 6.78], [5.58, 6.11, 7.31], [3.04, 2.04, 7.64], [0.24, 8.1, 7.74], [0.23, 4.12, 7.74], [3.02, 6.11, 7.49], [5.6, 2.04, 7.73], [4.12, 4.26, 8.9], [4.12, 7.96, 8.9], [1.13, 4.31, 9.47], [1.13, 7.91, 9.47], [2.74, 2.04, 10.17], [5.61, 6.11, 10.59], [2.92, 0.01, 10.54], [2.92, 4.07, 10.54], [0.15, 2.04, 10.6], [2.98, 6.11, 10.93], [4.52, 3.78, 11.83], [4.52, 0.29, 11.83], [1.63, 3.78, 12.2], [1.63, 0.29, 12.2], [0.08, 6.11, 13.06], [3.03, 2.04, 13.42], [0.0, 0.0, 13.45], [0.0, 4.07, 13.45], [2.75, 6.11, 13.48], [5.7, 2.04, 13.85], [4.15, 4.36, 14.71], [4.15, 7.85, 14.71], [1.26, 4.36, 15.08], [1.26, 7.85, 15.08], [2.81, 2.04, 15.94], [5.64, 6.11, 16.31], [2.89, 0.0, 16.34], [2.89, 4.07, 16.34], [0.14, 2.04, 16.37], [2.97, 6.11, 16.73], [4.52, 3.78, 17.59], [4.52, 0.29, 17.59], [1.63, 3.78, 17.96], [1.63, 0.29, 17.96], [0.08, 6.11, 18.82], [3.03, 2.04, 19.19], [0.0, 0.0, 19.22], [0.0, 4.07, 19.22], [2.75, 6.11, 19.25], [5.7, 2.04, 19.61], [4.15, 4.36, 20.47], [4.15, 7.85, 20.47], [1.26, 4.3, 20.85], [1.26, 7.92, 20.85], [2.86, 2.04, 21.85], [5.67, 6.11, 22.07], [2.9, 8.12, 22.1], [2.9, 4.09, 22.1], [0.11, 2.04, 22.15], [2.93, 6.11, 22.34], [4.63, 3.98, 23.28], [4.63, 0.09, 23.28], [1.79, 3.96, 23.86], [1.79, 0.1, 23.86], [5.72, 6.11, 24.56], [3.14, 2.03, 24.84], [0.02, 0.0, 24.96], [0.01, 4.07, 24.96], [3.08, 6.11, 24.84], [5.69, 2.04, 24.72], [4.13, 4.1, 26.11], [4.13, 8.1, 26.12], [2.81, 8.12, 42.95], [1.66, 2.01, 43.61], [0.36, 2.01, 41.53], [4.71, 8.12, 41.43], [3.22, 8.12, 39.44], [1.78, 2.01, 39.48], [0.34, 2.01, 37.48], [4.7, 8.12, 37.48], [3.23, 8.12, 35.49], [1.81, 2.01, 35.49], [0.34, 2.01, 33.51], [4.7, 8.12, 33.51], [3.23, 8.12, 31.53], [1.8, 2.01, 31.52], [0.35, 2.01, 29.53], [4.7, 8.12, 29.56], [3.2, 8.12, 27.63], [1.72, 2.01, 27.5], [2.81, 4.05, 42.95], [1.66, 6.08, 43.61], [0.36, 6.08, 41.53], [4.71, 4.04, 41.43], [3.22, 4.05, 39.44], [1.78, 6.08, 39.48], [0.34, 6.08, 37.48], [4.7, 4.05, 37.48], [3.23, 4.05, 35.49], [1.81, 6.08, 35.49], [0.34, 6.08, 33.51], [4.7, 4.05, 33.51], [3.23, 4.04, 31.53], [1.81, 6.08, 31.52], [0.34, 6.08, 29.54], [4.7, 4.05, 29.56], [3.2, 4.07, 27.63], [1.67, 6.09, 27.48]], "largest_force_eV_per_A": 0.079}, "run_times": ["structure search with the learned potential PET-MAD and D3 (106 atoms): 288 s on 16 vCPUs (AMD EPYC).", "r²SCAN+rVV10 potentials and edges of a bulk crystal in our DFT code, 2 runs (2 to 20 atoms): 4 to 13 s each on 16 vCPUs (AMD EPYC).", "HSE06 band edges of a bulk crystal in our DFT code (20 atoms): 32 s on 60 vCPUs (AMD EPYC).", "HSE06 band edges of a bulk crystal in our DFT code (2 atoms): 6 s on 16 vCPUs (AMD EPYC).", "r²SCAN+rVV10 relaxation of a slab in our DFT code, 5 runs (36 to 106 atoms): 21 to 503 s each on 16 vCPUs (AMD EPYC, Intel Xeon).", "r²SCAN+rVV10 single point of a slab in our DFT code, 5 runs (36 to 106 atoms): 26 to 184 s each on 16 vCPUs (AMD EPYC, Intel Xeon)."]}